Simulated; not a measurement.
{"subject": "Diffusion of S in place of Al, with one Al vacancy, along the Σ5 (310)[001] symmetric tilt boundary of Al3Sc (L12)", "series": ["Vacancies, alone or with a guest, diffusing along the Σ5 (310)[001] symmetric tilt boundary of Al3Sc (L12), in which the moving element changes", "Diffusion of S in place of Al, with one Al vacancy, along grain boundaries of Al3Sc (L12), in which the boundary changes"], "method": "Plane-wave PAW r²SCAN, at a cutoff of 330 eV, with no spin–orbit coupling, zero-point energy, tunnelling or entropy. The periodic cell has 176 sites and one defect, 8.2 Å from its images. Its size is fixed, as are the atoms at its second boundary, 14.6 Å away. The perfect crystal's cell has 108 sites, and meshes that are about as dense. A learned potential proposed the defect's forms and the hops between them, some of several atoms at once, within about 4.5 Å of the boundary. An optimiser of ours then relaxed on r²SCAN's forces the forms that might be lowest, and the forms and saddles of the lowest routes, aiming at 0.03 eV/Å, on 4 k-points and with a Gaussian smearing of 0.25 eV. Those runs had no spin. It passed by those of the host's hops that the potential, corrected by the case's DFT results, put about 0.3 eV or more under their route's top. Hops in which atoms pass from site to site in a ring round the cell, or that take an antisite about half its width from the rest of the defect, were left out. Each relaxed hop was traced from end to end, in steps that move no atom by more than about 1 Å, so a short one may have no points but its ends and its top. No frequencies were calculated. Each energy is a single point on 19 k-points, with a search for lower electronic states, extrapolated from a smearing of 0.15 eV. There the program solves a few k-points and interpolates to the rest, and the search's trials take a coarser mesh. The other methods are such single points on r²SCAN's deciding structures, on 19 k-points, scaled to their own volume of Al3Sc: PBEsol (300 eV, lengths × 0.9961) and RPBE (300 eV, lengths × 1.0128). Lengths, charges and moments are r²SCAN's. A route is a chain of hops that carries S on without end, at least partly along the named direction, and its migration barrier is its highest point over that defect's lowest form. A guest and its vacancy or extra atom travel together, within about half the cell's width, so routes on which they part are left out. Of the host's atoms only Al was sent from site to site, so forms and routes with antisites weren't sought, though any that turned up count. They could raise or lower the barrier. Each migration barrier counts from the lowest state in its own cell, so where the boundary binds the mover it can have a higher one than the crystal and still carry more.", "known_errors": "In random cases without a gap, a second search, twice as hard and on another potential, changed the easiest direction's value by 0.03 eV on average (2% of the mean value), and by over 0.1 eV in 4 of 32, and the other direction's by 0.02 eV on average (1% of the mean value), and by over 0.1 eV in 3 of 32. In tests, mostly of metals' grain boundaries, a new search in a cell of about twice the area changed the easiest direction's value by 0.15 eV on average (8% of the mean value), and by over 0.1 eV in 7 of 12, and the other direction's by 0.13 eV on average (6% of the mean value), and by over 0.1 eV in 3 of 11. One ordered boundary or interface at 0 K isn't a real one, which is more disordered and has many routes. ", "lab_check": "Too few measurements could be compared to pass or fail our migration barriers in conducting compounds. The mean error of r²SCAN was 1.56 eV for 3 loosely measured activation energies of guests in films of TiN (205% of their size, with all of ours too high). Such measurements disagree widely, and a film may have open gaps between its grains.", "clean_boundary": {"method": "r²SCAN", "crystal": "L12", "sigma": 5, "disorientation_deg": 36.87, "energy_J_m2": 0.948, "excess_volume_A": 0.36, "work_of_separation_J_m2": 2.34, "roomiest_hole_radius_A": 2.33, "roomiest_hole_radius_in_the_bulk_A": 2.04, "repeat_in_coincidence_cells": 1, "found_by": "A search of 14,203 trials on interatomic potentials, ranked by the learned PET-MAD, varied the grains' slide, the boundary's number of atoms and its repeat, at the crystal's composition. r²SCAN relaxed the lowest candidates, and this is the lowest of those that ended soundly, or the simplest that ties with it."}, "in_the_perfect_crystal": [{"defect": "S in place of Al, with one Al vacancy", "searched": {"PET-MAD": {"starts": 32, "forms": 14, "paths": 42}, "r²SCAN": {"forms": 3, "paths": 3}}, "forms": [{"form": "A", "S": {"neighbours_A": {"Al": [2.57, 2.58, 2.65], "Sc": [2.76, 2.77, 2.85, 2.86]}, "next_atom_beyond_those_A": 3.38, "Voronoi_volume_A3": 18.8, "from_the_nearest_Al_site_A": 0.59, "Bader_charge_e": -1.63}, "emptiest_Al_site_before_it_was_emptied": {"neighbours_A": {"Sc": [2.89, 2.89, 2.89, 2.89], "Al": [2.89, 2.89, 2.89, 2.89, 2.89, 2.89, 2.89, 2.89]}, "next_atom_beyond_those_A": 4.09, "Voronoi_volume_A3": 17.1}, "nearest_atom_to_that_site_now_A": 2.47, "S_to_that_A": 2.47, "over_the_lowest_form_eV": {"r²SCAN": 0.0}}, {"form": "B", "S": {"neighbours_A": {"Al": [2.64, 2.64, 2.64, 2.65], "Sc": [2.78, 2.78, 2.83, 2.83]}, "next_atom_beyond_those_A": 3.35, "Voronoi_volume_A3": 16.9, "from_the_nearest_Al_site_A": 0.52, "Bader_charge_e": -1.7}, "emptiest_Al_site_before_it_was_emptied": {"neighbours_A": {"Sc": [2.89, 2.89, 2.89, 2.89], "Al": [2.89, 2.89, 2.89, 2.89, 2.89, 2.89, 2.89, 2.89]}, "next_atom_beyond_those_A": 4.09, "Voronoi_volume_A3": 17.1}, "nearest_atom_to_that_site_now_A": 2.85, "S_to_that_A": 4.1, "over_the_lowest_form_eV": {"r²SCAN": 0.64}}], "main_hops": [{"hop": 1, "between_forms": ["A", "A"], "atoms_that_move_A": [["S", 2.0]], "S_at_the_top": {"neighbours_A": {"Al": [2.43, 2.43], "Sc": [2.55, 2.56]}, "next_atom_beyond_those_A": 3.06, "Voronoi_volume_A3": 20.6, "Bader_charge_e": -1.56}, "top_over_its_two_ends_eV": {"r²SCAN": [0.39, 0.39]}, "top_over_the_lowest_form_eV": {"r²SCAN": 0.39}}, {"hop": 2, "between_forms": ["A", "B"], "atoms_that_move_A": [["Al", 2.94]], "Al_at_the_top": {"neighbours_A": {"Al": [2.51, 2.51, 2.78, 2.88], "Sc": [2.82, 2.82]}, "next_atom_beyond_those_A": 3.49, "Voronoi_volume_A3": 21.2, "Bader_charge_e": -0.81}, "top_over_its_two_ends_eV": {"r²SCAN": [1.4, 0.77]}, "top_over_the_lowest_form_eV": {"r²SCAN": 1.4}}], "lowest_route_in_any_direction": {"hops_in_a_repeat": 7, "repeat_A": 4.09, "highest_hop": 2, "migration_barrier_eV": {"r²SCAN": 1.4, "PBEsol": 1.35, "RPBE": 1.23}}}], "at_the_boundary": [{"defect": "S in place of Al, with one Al vacancy", "searched": {"PET-MAD": {"starts": 292, "forms": 267, "paths": 336}, "r²SCAN": {"forms": 22, "paths": 15, "further_tops_looked_at": 10}}, "forms": [{"form": "A", "S": {"height_A": 1.76, "neighbours_A": {"Al": [2.36], "Sc": [2.58, 2.58, 2.67, 2.67]}, "next_atom_beyond_those_A": 3.23, "Voronoi_volume_A3": 19.2, "from_the_nearest_Al_site_A": 0.75}, "emptiest_Al_site_before_it_was_emptied": {"height_A": 0.86, "neighbours_A": {"Al": [2.65, 2.7, 2.72, 2.72, 2.72, 2.76, 2.82, 2.82], "Sc": [3.01, 3.01]}, "next_atom_beyond_those_A": 3.91, "Voronoi_volume_A3": 16.8}, "nearest_atom_to_that_site_now_A": 2.57, "S_to_that_A": 2.75, "over_the_lowest_form_eV": {"r²SCAN": 0.0}}, {"form": "B", "S": {"height_A": 0.2, "neighbours_A": {"Al": [2.23, 2.51, 2.8], "Sc": [2.57, 2.57]}, "next_atom_beyond_those_A": 3.14, "Voronoi_volume_A3": 17.0, "from_the_nearest_Al_site_A": 0.71}, "emptiest_Al_site_before_it_was_emptied": {"height_A": 0.86, "neighbours_A": {"Al": [2.65, 2.7, 2.72, 2.72, 2.72, 2.76, 2.82, 2.82], "Sc": [3.01, 3.01]}, "next_atom_beyond_those_A": 3.91, "Voronoi_volume_A3": 16.8}, "nearest_atom_to_that_site_now_A": 2.49, "S_to_that_A": 4.14, "over_the_lowest_form_eV": {"r²SCAN": 0.64}}, {"form": "C", "S": {"height_A": 0.23, "neighbours_A": {"Al": [2.24, 2.47, 2.92], "Sc": [2.57, 2.67]}, "next_atom_beyond_those_A": 3.02, "Voronoi_volume_A3": 18.2, "from_the_nearest_Al_site_A": 0.67}, "emptiest_Al_site_before_it_was_emptied": {"height_A": 1.24, "neighbours_A": {"Al": [2.75, 2.75, 2.82, 2.82, 2.92, 2.93, 2.94, 2.94, 3.5], "Sc": [2.9, 2.9, 3.22]}, "next_atom_beyond_those_A": 4.06, "Voronoi_volume_A3": 18.1}, "nearest_atom_to_that_site_now_A": 2.56, "S_to_that_A": 2.95, "over_the_lowest_form_eV": {"r²SCAN": 1.04}}, {"form": "D", "S": {"height_A": 0.61, "neighbours_A": {"Al": [2.39], "Sc": [2.49]}, "next_atom_beyond_those_A": 2.74, "Voronoi_volume_A3": 18.3, "from_the_nearest_Al_site_A": 0.66}, "emptiest_Al_site_before_it_was_emptied": {"height_A": 1.24, "neighbours_A": {"Al": [2.75, 2.75, 2.82, 2.82, 2.92, 2.93, 2.94, 2.94, 3.5], "Sc": [2.9, 2.9, 3.22]}, "next_atom_beyond_those_A": 4.06, "Voronoi_volume_A3": 18.1}, "nearest_atom_to_that_site_now_A": 2.68, "S_to_that_A": 4.45, "over_the_lowest_form_eV": {"r²SCAN": 1.22}}, {"form": "E", "S": {"height_A": 0.4, "neighbours_A": {"Al": [2.3, 2.54], "Sc": [2.41, 2.41, 2.47]}, "next_atom_beyond_those_A": 3.73, "Voronoi_volume_A3": 18.8, "from_the_nearest_Al_site_A": 2.15}, "emptiest_Al_site_before_it_was_emptied": {"height_A": 0.65, "neighbours_A": {"Al": [2.54, 2.76, 2.78, 2.78, 2.92, 2.92], "Sc": [2.89, 2.89, 3.2, 3.2]}, "next_atom_beyond_those_A": 3.94, "Voronoi_volume_A3": 18.7}, "nearest_atom_to_that_site_now_A": 2.18, "S_to_that_A": 2.18, "over_the_lowest_form_eV": {"r²SCAN": 1.3}}, {"form": "F", "S": {"height_A": 0.72, "neighbours_A": {"Al": [2.43, 2.48], "Sc": [2.55, 2.6, 2.62]}, "next_atom_beyond_those_A": 3.16, "Voronoi_volume_A3": 18.0, "from_the_nearest_Al_site_A": 0.82}, "emptiest_Al_site_before_it_was_emptied": {"height_A": 0.65, "neighbours_A": {"Al": [2.54, 2.76, 2.78, 2.78, 2.92, 2.92], "Sc": [2.89, 2.89, 3.2, 3.2]}, "next_atom_beyond_those_A": 3.94, "Voronoi_volume_A3": 18.7}, "nearest_atom_to_that_site_now_A": 2.2, "S_to_that_A": 4.38, "over_the_lowest_form_eV": {"r²SCAN": 1.63}}, {"form": "G", "S": {"height_A": 0.26, "neighbours_A": {"Al": [2.27, 2.41], "Sc": [2.44, 2.44, 2.48]}, "next_atom_beyond_those_A": 3.59, "Voronoi_volume_A3": 18.4, "from_the_nearest_Al_site_A": 1.91}, "emptiest_Al_site_before_it_was_emptied": {"height_A": 2.92, "neighbours_A": {"Al": [2.72, 2.72, 2.87, 2.87, 2.88, 2.9, 2.91, 2.91], "Sc": [2.91, 2.91, 3.05, 3.05]}, "next_atom_beyond_those_A": 3.95, "Voronoi_volume_A3": 17.1}, "nearest_atom_to_that_site_now_A": 2.66, "S_to_that_A": 2.86, "over_the_lowest_form_eV": {"r²SCAN": 1.78}}], "main_hops": [{"hop": 1, "between_forms": ["B", "B"], "atoms_that_move_A": [["S", 4.09]], "S_at_the_top": {"height_A": 0.61, "neighbours_A": {"Al": [2.24, 2.24], "Sc": [2.37]}, "next_atom_beyond_those_A": 3.08, "Voronoi_volume_A3": 19.1}, "top_over_its_two_ends_eV": {"r²SCAN": [0.51, 0.51]}, "top_over_the_lowest_form_eV": {"r²SCAN": 1.16}}, {"hop": 2, "between_forms": ["B", "C"], "atoms_that_move_A": [["Al", 2.8]], "Al_at_the_top": {"height_A": 0.85, "neighbours_A": {"Al": [2.5, 2.61, 2.67, 2.84, 3.18], "Sc": [3.04]}, "next_atom_beyond_those_A": 3.25, "Voronoi_volume_A3": 21.4}, "top_over_its_two_ends_eV": {"r²SCAN": [0.98, 0.59]}, "top_over_the_lowest_form_eV": {"r²SCAN": 1.63}}, {"hop": 3, "between_forms": ["D", "F"], "atoms_that_move_A": [["S", 3.84]], "S_at_the_top": {"height_A": 1.12, "neighbours_A": {"Al": [2.24], "Sc": [2.36, 2.38, 2.44]}, "next_atom_beyond_those_A": 3.08, "Voronoi_volume_A3": 18.9}, "top_over_its_two_ends_eV": {"r²SCAN": [0.99, 0.58]}, "top_over_the_lowest_form_eV": {"r²SCAN": 2.21}}, {"hop": 4, "between_forms": ["one that isn't listed", "one that isn't listed"], "atoms_that_move_A": [["S", 3.74]], "S_at_the_top": {"height_A": 0.57, "neighbours_A": {"Al": [2.36, 2.68, 2.75], "Sc": [2.58, 2.6]}, "next_atom_beyond_those_A": 3.11, "Voronoi_volume_A3": 19.5}, "top_over_the_lowest_form_eV": {"r²SCAN": 2.22}}, {"hop": 5, "between_forms": ["G", "E"], "atoms_that_move_A": [["Al", 2.52]], "Al_at_the_top": {"height_A": 1.52, "neighbours_A": {"S": [2.34], "Al": [2.52, 2.52, 2.8, 3.12], "Sc": [3.02, 3.02]}, "next_atom_beyond_those_A": 3.48, "Voronoi_volume_A3": 20.4}, "top_over_its_two_ends_eV": {"r²SCAN": [0.51, 0.98]}, "top_over_the_lowest_form_eV": {"r²SCAN": 2.28}}], "lowest_route_along_[001]": {"hops_in_a_repeat": 5, "repeat_A": {"[001]": 4.09, "[1-30]": 0.0}, "highest_hop": 2, "migration_barrier_eV": {"r²SCAN": 1.63, "PBEsol": 1.38, "RPBE": 1.31}}, "lowest_route_along_[1-30]": {"hops_in_a_repeat": 20, "repeat_A": {"[001]": 0.0, "[1-30]": 12.92}, "highest_hop": 5, "migration_barrier_eV": {"r²SCAN": 2.28, "PBEsol": 2.24, "RPBE": 2.04}}}], "result": {"in the perfect crystal": {"migration_barrier_eV": {"r²SCAN": 1.4, "PBEsol": 1.35, "RPBE": 1.23}}, "along [001]": {"migration_barrier_eV": {"r²SCAN": 1.63, "PBEsol": 1.38, "RPBE": 1.31}}, "along [1-30]": {"migration_barrier_eV": {"r²SCAN": 2.28, "PBEsol": 2.24, "RPBE": 2.04}}, "segregation_energy_eV_negative_if_bound": {"r²SCAN": -2.52, "PBEsol": -2.35, "RPBE": -2.18}, "easiest_top_over_the_lowest_state_in_the_perfect_crystal_eV": {"r²SCAN": -0.89, "PBEsol": -0.96, "RPBE": -0.87}, "easiest_direction_less_the_perfect_crystal_eV": {"r²SCAN": 0.23, "PBEsol": 0.03, "RPBE": 0.08}, "agreement": "In r²SCAN and RPBE the migration barrier is higher along the boundary. In PBEsol the difference is within 0.05 eV of zero. They span 0.20 eV, or 87% of the largest.", "with_the_segregation_energy_counted": {"about": "That difference plus the segregation energy is the change in the activation energy of the flux that this defect carries, while it's dilute and in equilibrium with the perfect crystal. A strongly bound one soon fills its sites, and then gains less. Another defect may carry more.", "easiest_direction_less_the_perfect_crystal_eV": {"r²SCAN": -2.29, "PBEsol": -2.31, "RPBE": -2.1}, "agreement": "The methods agree on the sign. In r²SCAN, PBEsol and RPBE that flux has a lower activation energy along the boundary. They span 0.21 eV, or 9% of the largest."}, "log10_rates": {"about": "The common logarithm of (kT/h) exp(−E/kT), per second, with that migration barrier as E. The prefactor is assumed, and entropies and correlation are left out, so it may be off by a few powers of ten. It's for a defect that is already there.", "at_100_C": {"easiest direction": {"r²SCAN": -9.1, "PBEsol": -5.7, "RPBE": -4.8, "spread": 4.3}, "perfect crystal": {"r²SCAN": -6.0, "PBEsol": -5.3, "RPBE": -3.7, "spread": 2.3}}, "at_400_C": {"easiest direction": {"r²SCAN": 0.9, "PBEsol": 2.8, "RPBE": 3.3, "spread": 2.4}, "perfect crystal": {"r²SCAN": 2.7, "PBEsol": 3.0, "RPBE": 3.9, "spread": 1.2}}}}, "structures": {"of": "S in place of Al, with one Al vacancy, at the boundary, relaxed in r²SCAN", "cell_A": [[8.1732, 0.0, 0.0], [4.0866, 12.923, 0.0], [0.0, 0.0, 29.1493]], "boundary_at_z_A": 14.57, "symbols": "Sc Sc Sc Sc Sc Sc Al Al Al Al Al Al Al Al Al Al Al Al Al Al Al Al Al Al Sc Sc Sc Sc Sc Sc Sc Sc Sc Sc Sc Sc Sc Sc Sc Sc Sc Sc Sc Sc Sc Sc Sc Sc Sc Sc Sc Sc Sc Sc Sc Sc Sc Sc Sc Sc Sc Sc Al Al Al Al Al Al Al Al Al Al Al Al Al Al Al Al Al Al Al Al Al Al Al Al Al Al Al Al Al Al Al Al Al Al Al Al Al Al Al Al Al Al Al Al Al Al Al Al Al Al Al Al Al Al Al Al Al Al Al Al Al Al Al Al Al Al Al Al Al Al Al Al Al Al Al Al Al Al Al Al Al Al Al Al Al Al Al Al Al Al Al Al Al Al Al Al Al Al Al Al Al Al Al Al Al Al Al Al Al Al Al Al S", "lowest_form_A": [[3.06, 11.27, 1.95], [1.02, 10.69, 28.38], [1.02, 3.98, 28.72], [7.15, 11.27, 1.95], [5.11, 10.69, 28.38], [5.11, 3.98, 28.72], [3.06, 8.68, 0.65], [3.06, 2.18, 0.86], [1.02, 6.67, 1.2], [1.02, 0.28, 1.24], [3.06, 4.71, 1.86], [3.06, 8.88, 27.26], [3.06, 2.26, 27.37], [3.06, 12.73, 28.6], [3.06, 6.12, 28.77], [7.15, 8.68, 0.65], [7.15, 2.18, 0.86], [5.11, 6.67, 1.2], [5.11, 0.28, 1.24], [7.15, 4.71, 1.86], [7.15, 8.88, 27.26], [7.15, 2.26, 27.37], [7.15, 12.73, 28.6], [7.15, 6.12, 28.77], [3.07, 7.36, 3.22], [3.07, 3.52, 4.54], [3.07, 12.54, 5.8], [3.07, 8.65, 7.12], [3.06, 4.78, 8.43], [3.07, 0.88, 9.68], [2.96, 9.95, 10.99], [3.07, 5.98, 12.4], [3.09, 2.22, 13.82], [3.02, 8.96, 14.15], [1.02, 1.66, 16.51], [1.02, 5.59, 17.77], [1.02, 9.43, 19.1], [1.02, 0.4, 20.36], [1.02, 4.28, 21.67], [1.02, 8.15, 22.98], [1.02, 12.04, 24.24], [1.02, 2.97, 25.48], [1.02, 6.9, 26.94], [7.15, 7.36, 3.22], [7.15, 3.52, 4.54], [7.15, 12.54, 5.8], [7.14, 8.65, 7.12], [7.15, 4.78, 8.43], [7.15, 0.88, 9.68], [7.25, 9.95, 10.99], [7.14, 5.98, 12.4], [7.12, 2.22, 13.82], [7.2, 8.96, 14.15], [5.11, 1.67, 16.51], [5.11, 5.58, 17.79], [5.11, 9.43, 19.1], [5.11, 0.39, 20.34], [5.11, 4.28, 21.67], [5.11, 8.15, 22.99], [5.11, 12.04, 24.24], [5.11, 2.97, 25.48], [5.11, 6.9, 26.94], [1.02, 9.31, 2.44], [1.02, 2.92, 2.51], [3.06, 0.92, 3.26], [1.02, 11.91, 3.85], [1.02, 5.43, 3.86], [3.06, 9.95, 4.5], [1.02, 8.01, 5.16], [1.02, 1.56, 5.16], [3.06, 6.08, 5.82], [1.02, 10.59, 6.45], [1.02, 4.15, 6.48], [3.07, 2.19, 7.12], [1.02, 0.26, 7.74], [1.02, 6.72, 7.77], [3.07, 11.23, 8.39], [1.02, 9.29, 9.03], [1.02, 2.82, 9.07], [3.07, 7.35, 9.77], [1.02, 11.93, 10.3], [1.02, 5.38, 10.37], [3.07, 3.42, 11.02], [1.02, 1.47, 11.68], [1.02, 7.85, 11.67], [3.09, 12.52, 12.34], [1.02, 3.98, 12.7], [1.02, 0.2, 14.06], [1.02, 6.8, 14.22], [1.02, 4.25, 15.22], [3.07, 6.26, 15.78], [3.04, 12.61, 15.8], [1.02, 8.28, 16.41], [3.06, 3.62, 17.0], [3.02, 10.05, 17.03], [1.02, 11.96, 17.7], [3.07, 1.02, 18.41], [3.06, 7.52, 18.4], [1.02, 2.99, 19.05], [3.06, 4.93, 19.71], [3.06, 11.37, 19.7], [1.02, 6.86, 20.37], [3.07, 2.34, 21.0], [3.07, 8.79, 21.03], [1.02, 10.73, 21.67], [3.06, 12.66, 22.29], [3.06, 6.21, 22.31], [1.02, 1.69, 22.94], [3.06, 3.64, 23.61], [3.07, 10.09, 23.63], [1.02, 5.57, 24.31], [3.07, 1.03, 24.87], [3.06, 7.46, 24.93], [1.02, 9.49, 25.58], [3.06, 11.4, 26.22], [3.06, 4.86, 26.34], [1.02, 0.45, 26.89], [5.11, 9.31, 2.43], [5.11, 2.92, 2.51], [7.16, 0.92, 3.26], [5.11, 11.9, 3.86], [5.11, 5.43, 3.86], [7.15, 9.95, 4.5], [5.11, 8.01, 5.16], [5.11, 1.56, 5.15], [7.15, 6.08, 5.82], [5.11, 10.6, 6.46], [5.11, 4.14, 6.48], [7.15, 2.19, 7.12], [5.11, 0.25, 7.74], [5.11, 6.71, 7.76], [7.14, 11.23, 8.39], [5.11, 9.28, 9.11], [5.11, 2.84, 9.07], [7.14, 7.35, 9.77], [5.11, 11.88, 10.31], [5.11, 5.46, 10.38], [7.14, 3.42, 11.02], [5.11, 1.49, 11.68], [5.11, 8.09, 11.8], [7.12, 12.52, 12.34], [5.11, 4.01, 12.68], [5.11, 10.66, 12.8], [5.11, 0.11, 14.05], [5.11, 6.84, 14.21], [5.11, 4.27, 15.21], [5.11, 10.75, 15.45], [7.15, 6.26, 15.78], [7.18, 12.61, 15.8], [5.11, 8.24, 16.45], [7.15, 3.62, 17.0], [7.2, 10.05, 17.03], [5.11, 12.02, 17.83], [7.15, 1.02, 18.41], [7.16, 7.52, 18.4], [5.11, 2.99, 19.05], [7.15, 4.92, 19.71], [7.16, 11.37, 19.7], [5.11, 6.86, 20.38], [7.15, 2.34, 21.0], [7.15, 8.79, 21.03], [5.11, 10.73, 21.67], [7.15, 12.66, 22.29], [7.15, 6.21, 22.31], [5.11, 1.69, 22.93], [7.15, 3.64, 23.61], [7.15, 10.09, 23.63], [5.11, 5.57, 24.31], [7.15, 1.03, 24.87], [7.15, 7.47, 24.93], [5.11, 9.49, 25.58], [7.15, 11.4, 26.22], [7.15, 4.86, 26.34], [5.11, 0.45, 26.89], [1.02, 9.91, 12.82]], "top_of_the_easiest_route_A": [[3.06, 11.27, 1.95], [1.02, 10.69, 28.38], [1.02, 3.98, 28.72], [7.15, 11.27, 1.95], [5.11, 10.69, 28.38], [5.11, 3.98, 28.72], [3.06, 8.68, 0.65], [3.06, 2.18, 0.86], [1.02, 6.67, 1.2], [1.02, 0.28, 1.24], [3.06, 4.71, 1.86], [3.06, 8.88, 27.26], [3.06, 2.26, 27.37], [3.06, 12.73, 28.6], [3.06, 6.12, 28.77], [7.15, 8.68, 0.65], [7.15, 2.18, 0.86], [5.11, 6.67, 1.2], [5.11, 0.28, 1.24], [7.15, 4.71, 1.86], [7.15, 8.88, 27.26], [7.15, 2.26, 27.37], [7.15, 12.73, 28.6], [7.15, 6.12, 28.77], [3.07, 7.36, 3.21], [3.07, 3.53, 4.53], [3.07, 12.56, 5.77], [3.07, 8.66, 7.1], [3.07, 4.8, 8.41], [3.08, 0.91, 9.65], [3.11, 9.98, 10.88], [3.09, 6.04, 12.41], [3.15, 2.24, 13.81], [3.02, 9.02, 14.2], [0.96, 1.58, 16.5], [1.01, 5.54, 17.81], [1.02, 9.4, 19.15], [1.0, 0.37, 20.39], [1.01, 4.25, 21.68], [1.02, 8.12, 23.01], [1.02, 12.03, 24.26], [1.02, 2.96, 25.49], [1.02, 6.9, 26.95], [7.16, 7.36, 3.21], [7.16, 3.53, 4.53], [7.16, 12.56, 5.77], [7.16, 8.66, 7.1], [7.16, 4.8, 8.42], [7.16, 0.92, 9.65], [7.12, 9.97, 10.9], [7.15, 6.04, 12.41], [7.15, 2.25, 13.76], [7.23, 9.07, 14.21], [5.08, 1.65, 16.52], [5.11, 5.56, 17.79], [5.1, 9.37, 19.19], [5.09, 0.36, 20.37], [5.1, 4.25, 21.68], [5.1, 8.12, 23.01], [5.11, 12.02, 24.26], [5.11, 2.96, 25.49], [5.11, 6.9, 26.95], [1.02, 9.32, 2.43], [1.02, 2.92, 2.5], [3.07, 0.93, 3.25], [1.02, 11.92, 3.84], [1.02, 5.44, 3.85], [3.07, 9.96, 4.48], [1.03, 8.02, 5.14], [1.03, 1.58, 5.14], [3.07, 6.09, 5.81], [1.03, 10.61, 6.43], [1.03, 4.17, 6.46], [3.07, 2.22, 7.1], [1.03, 0.28, 7.72], [1.03, 6.74, 7.75], [3.08, 11.26, 8.34], [1.03, 9.3, 9.04], [1.03, 2.87, 9.05], [3.07, 7.37, 9.75], [1.03, 11.92, 10.2], [1.03, 5.48, 10.38], [3.08, 3.46, 11.01], [1.05, 1.56, 11.6], [1.03, 8.07, 11.75], [3.1, 12.52, 12.28], [1.04, 4.05, 12.69], [1.04, 10.67, 12.56], [1.14, 0.32, 13.93], [1.02, 6.84, 14.24], [1.0, 4.25, 15.23], [3.06, 6.28, 15.82], [4.1, 11.59, 15.43], [1.0, 8.24, 16.53], [3.04, 3.59, 16.99], [3.05, 9.97, 17.19], [1.0, 11.93, 17.74], [3.03, 1.01, 18.43], [3.06, 7.48, 18.43], [1.01, 2.95, 19.05], [3.06, 4.89, 19.72], [3.05, 11.34, 19.75], [1.01, 6.82, 20.4], [3.05, 2.31, 21.01], [3.06, 8.75, 21.07], [1.01, 10.71, 21.7], [3.05, 12.64, 22.32], [3.06, 6.18, 22.33], [1.01, 1.67, 22.95], [3.06, 3.62, 23.62], [3.06, 10.07, 23.66], [1.02, 5.55, 24.33], [3.06, 1.02, 24.88], [3.06, 7.45, 24.95], [1.02, 9.48, 25.6], [3.06, 11.4, 26.23], [3.06, 4.86, 26.34], [1.02, 0.44, 26.9], [5.11, 9.31, 2.43], [5.11, 2.93, 2.5], [7.16, 0.93, 3.25], [5.11, 11.92, 3.84], [5.11, 5.44, 3.85], [7.16, 9.96, 4.49], [5.11, 8.02, 5.14], [5.11, 1.58, 5.14], [7.16, 6.09, 5.81], [5.12, 10.61, 6.42], [5.12, 4.16, 6.47], [7.16, 2.22, 7.1], [5.12, 0.29, 7.7], [5.12, 6.73, 7.74], [7.15, 11.26, 8.35], [5.12, 9.3, 9.03], [5.12, 2.87, 9.07], [7.16, 7.37, 9.75], [5.12, 11.93, 10.32], [5.12, 5.49, 10.37], [7.17, 3.46, 11.0], [5.12, 1.5, 11.65], [5.11, 8.09, 11.8], [7.19, 12.5, 12.29], [5.13, 4.02, 12.67], [5.09, 10.71, 12.91], [5.19, 0.07, 14.13], [5.12, 6.93, 14.26], [5.11, 4.29, 15.21], [7.15, 6.27, 15.81], [7.09, 12.57, 15.93], [5.12, 8.34, 16.48], [7.14, 3.58, 17.0], [7.12, 10.05, 17.14], [5.1, 11.93, 17.88], [7.12, 0.98, 18.43], [7.14, 7.5, 18.43], [5.09, 2.96, 19.06], [7.14, 4.89, 19.72], [7.15, 11.34, 19.73], [5.1, 6.82, 20.41], [7.14, 2.31, 20.99], [7.15, 8.76, 21.07], [5.1, 10.71, 21.71], [7.14, 12.64, 22.31], [7.15, 6.18, 22.33], [5.1, 1.67, 22.94], [7.15, 3.62, 23.62], [7.15, 10.06, 23.66], [5.1, 5.56, 24.33], [7.15, 1.02, 24.88], [7.15, 7.45, 24.95], [5.11, 9.48, 25.6], [7.15, 11.4, 26.23], [7.15, 4.86, 26.34], [5.11, 0.44, 26.9], [1.07, 10.61, 14.79]]}, "run_times": ["search for forms and paths on the learned potential PET-MAD (175 atoms): 2,803 s on 16 vCPUs (AMD EPYC).", "r²SCAN relaxations of forms, paths and saddles in the DFT code, 49 runs (107 to 175 atoms): 76 to 1,524 s each on 8 vCPUs (AMD EPYC, Intel Xeon).", "search for forms and paths on the learned potential PET-MAD, 15 runs (107 to 175 atoms): 2 to 656 s each on 8 vCPUs (AMD EPYC, Intel Xeon).", "r²SCAN single point, with a search for lower electronic states, in the DFT code, 12 runs (175 atoms): 31 to 50 s each on one H100.", "PBEsol stresses of the perfect crystal, for its lattice, in the DFT code (4 atoms): 5 s on 16 vCPUs (AMD EPYC).", "PBEsol single point, with a search for lower electronic states, in the DFT code, 3 runs (175 atoms): 20 to 25 s each on one H100.", "RPBE stresses of the perfect crystal, for its lattice, in the DFT code (4 atoms): 5 s on 16 vCPUs (AMD EPYC).", "RPBE single point, with a search for lower electronic states, in the DFT code, 3 runs (175 atoms): 19 to 21 s each on one H100.", "r²SCAN single point, with a search for lower electronic states, in the DFT code (176 atoms): 34 s on one H200.", "PBEsol single point, with a search for lower electronic states, in the DFT code (176 atoms): 22 s on one H200.", "RPBE single point, with a search for lower electronic states, in the DFT code (176 atoms): 19 s on one H200.", "r²SCAN single point, with a search for lower electronic states, in the DFT code, 5 runs (107 to 108 atoms): 149 to 253 s each on 8 vCPUs (AMD EPYC, Intel Xeon).", "PBEsol single point, with a search for lower electronic states, in the DFT code, 3 runs (107 to 108 atoms): 53 to 89 s each on 8 vCPUs (AMD EPYC).", "RPBE single point, with a search for lower electronic states, in the DFT code, 3 runs (107 to 108 atoms): 56 to 95 s each on 8 vCPUs (AMD EPYC)."]}